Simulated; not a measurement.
{"formula": "RaBe2P2", "space_group": "I4/mmm", "property": "band gap", "method": {"name": "HSE06, without phonons or spin–orbit coupling, but for the values that name the coupling", "program": "dft", "known_error": "In our tests on 27 semiconductors to which it gave under 1 eV, HSE06 missed the measured gap by 0.2 eV on average."}, "notes": ["The change that spin–orbit coupling makes to the gap is from HSE06 made self-consistent with it.", "In our tests on 16 gaps under 4 eV, HSE06 with the coupling was 0.2 eV narrower than measured on average, and it can be 1 eV narrower in an ionic crystal.", "Coordinates of k are in the reciprocal axes of the conventional cell.", "The remaining notes are on the crystal's structure and ground state.", "Nearly all the compounds of Ra from which the hull is built are copies of like elements' compounds, so a missing competing phase is likelier than usual."], "values": {"band_gap_eV": 0.98, "gap_type": "indirect", "valence_top_at": "Γ", "conduction_bottom_at": "zone-boundary point k = (0, 0, 1)", "least_direct_gap_eV": 1.17, "least_direct_gap_at": "Γ", "band_gap_with_spin_orbit_eV": 0.89, "least_direct_gap_with_spin_orbit_eV": 1.1}, "structure": {"cell": {"a": 3.796, "c": 13.127}, "sites": [["Ra", "2a", 0, 0, 0], ["Be", "4d", 0, 0.5, 0.25], ["P", "4e", 0, 0, 0.3432]], "relaxed_in": "r²SCAN", "starting_structure": "a guess, made by putting other elements into another crystal's structure, with its cell estimated from like compounds, by learned potentials and a fit to DFT's volumes"}, "ground_state": {"method": "r²SCAN", "program": "dft", "energy_above_hull_meV_per_atom": 0, "band_gap_eV": 0.7, "band_gap_with_spin_orbit_eV": 0.64, "magnetic_order": "none"}, "run_times": {"this_property": ["HSE06 single point with band energies, 2 runs (5 atoms, bands at 1 k-point): 4 s (75 k-points) and 18 s (147 k-points) on 16 vCPUs.", "HSE06+SOC single point with band energies (5 atoms, 75 k-points, bands at 1 k-point): 99 s on 16 vCPUs (AMD EPYC).", "Together these used 32 vCPU-minutes."]}}